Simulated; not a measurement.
{"series": "The slip by 1/6[1 1 -2] on (1 1 1), in the glide set in diamond-cubic Si, by normal strain", "what_changes": "the normal strain", "about": "These values are gathered from the members' own records, and the series may have further members that aren't given here. A pair of members is compared in the methods that have both. The methods disagree on it if two put it in opposite orders, each by more than any stated margin, and it's otherwise too close to tell if one is within that margin. Signs are counted likewise. A percentage is null where the mean size is within the margin. Agreement between methods doesn't show that they're right.", "quantities": [{"quantity": "the highest energy on the straight path, in mJ/m²", "methods_and_checks": [{"for": ["−3% of normal strain", "+3% of normal strain"], "about": "r²SCAN relaxed a member in the DFT code, with plane waves and PAW, and any other functional is a single point on that structure, scaled to its own volume but for HSE06 and TASK. The strain lies along the normal, with the plane's lattice held. Every functional's energy is at r²SCAN's constant normal stress, and counts the work done against that, which is most of the strain's effect, so their agreement on it says little. The energy of slip hasn't been checked against measurements. The effect of strain or of carriers hasn't been checked against measurements."}, {"for": ["none"], "about": "r²SCAN relaxed a member in the DFT code, with plane waves and PAW, and any other functional is a single point on that structure, scaled to its own volume but for HSE06 and TASK. The energy of slip hasn't been checked against measurements."}], "members": [{"member": "−3% of normal strain", "r2SCAN": 2063.0, "HSE06": 2147.0, "PBEsol": 1904.0, "LDA": 1929.0}, {"member": "none", "r2SCAN": 1912.0, "HSE06": 1994.0, "PBEsol": 1751.0, "LDA": 1776.0}, {"member": "+3% of normal strain", "r2SCAN": 1763.0, "HSE06": 1846.0, "PBEsol": 1594.0, "LDA": 1619.0}], "agreement": {"margin": 5.0, "all methods": {"on_each_member's_sign": {"agree": 3, "disagree": 0}, "on_each_pair's_order": {"agree": 3, "disagree": 0}}, "HSE06 against r2SCAN": {"on_each_member's_sign": {"agree": 3, "disagree": 0}, "on_each_pair's_order": {"agree": 3, "disagree": 0}, "mean_difference": 83.0, "mean_absolute_difference_as_percent_of_the_mean_size": 4.3, "mean_absolute_difference_in_changes_between_members_as_percent_of_their_mean_size": 0.7}, "PBEsol against r2SCAN": {"on_each_member's_sign": {"agree": 3, "disagree": 0}, "on_each_pair's_order": {"agree": 3, "disagree": 0}, "mean_difference": -163.0, "mean_absolute_difference_as_percent_of_the_mean_size": 8.5, "mean_absolute_difference_in_changes_between_members_as_percent_of_their_mean_size": 3.3}, "LDA against r2SCAN": {"on_each_member's_sign": {"agree": 3, "disagree": 0}, "on_each_pair's_order": {"agree": 3, "disagree": 0}, "mean_difference": -138.0, "mean_absolute_difference_as_percent_of_the_mean_size": 7.2, "mean_absolute_difference_in_changes_between_members_as_percent_of_their_mean_size": 3.3}}}]}